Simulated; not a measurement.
{"formula": "GdSb3O9", "space_group": "P2_1/m", "property": "refractive index and optical absorption", "method": {"name": "r²SCAN by independent particles, moved to HSE06's gap, without excitons, local fields, phonons or spin–orbit coupling", "program": "dft", "known_error": "We have no test on magnets, and in our tests on 54 other crystals with direct gaps over 1.2 eV, it missed the refractive index measured below the gap by 3% on average."}, "notes": ["In a magnet one shift for all transitions is crude, and those within an ion's own shell, which colour many such crystals, are missing. If p, d or f levels of Sb form a band edge, spin–orbit coupling mixes them, which can brighten a weak or forbidden transition, though not one that parity forbids, and can shrink the spread between polarisations. r²SCAN misplaces the f levels of Gd, so the transitions from or to them are unreliable.", "The onsets share the error of HSE06's gap. In our tests on 31 oxides and halides of Zn, Cd, Ga, In, Ge, Sn or Sb, HSE06's gap was nearly always narrower than the measured one, by 0.55 eV on average.", "The remaining notes are on the crystal's structure and ground state.", "The gap in r²SCAN is typically 20 to 30% too narrow, by our tests.", "r²SCAN can choose the wrong magnetic order, or give one to a crystal that really has none."], "structure": {"cell": {"a": 5.375, "b": 7.443, "c": 8.075, "beta": 93.67}, "sites": [["Gd", "2e", 0.0333, 0.25, 0.4356], ["Sb", "2a", 0, 0, 0], ["Sb", "4f", 0.471, 0.0051, 0.699], ["O", "2e", 0.112, 0.25, 0.987], ["O", "2e", 0.3435, 0.25, 0.658], ["O", "2e", 0.4153, 0.25, 0.309], ["O", "4f", 0.1469, 0.5586, 0.7806], ["O", "4f", 0.2663, 0.5392, 0.4719], ["O", "4f", 0.3198, 0.5648, 0.114]], "relaxed_in": "r²SCAN", "starting_structure": "a guess, made by putting other elements into another crystal's structure, and relaxing or resizing it with learned potentials"}, "values": {"refractive_index_at_long_wavelengths": 1.97, "electronic_permittivity": 3.88, "refractive_index_at_589_nm": 2.01, "refractive_index_at_589_nm_by_polarisation": {"at 20° from c": 1.99, "along b": 2.01, "at 23° from a": 2.04}, "birefringence_at_long_wavelengths": 0.054, "birefringence_at_589_nm": 0.054, "abbe_number": 31, "onset_of_direct_absorption_at_1_per_μm_eV": 3.75, "onset_above_band_gap_eV": 0.42, "onset_of_direct_absorption_at_10_per_μm_eV": 4.72, "direct_absorption_at_589_nm_per_μm": 0, "efficiency_of_an_ideal_solar_cell_0.5_μm_thick_by_direct_absorption_percent": 0.4}, "ground_state": {"method": "r²SCAN", "program": "dft", "energy_above_hull_meV_per_atom": 0, "magnetic_order": "antiferromagnetic"}, "notes_on_the_results": {"notes": ["Every transition is moved up by 1.04 eV, which makes the least direct gap 3.35 eV, as in HSE06. That is also its band gap, to within 0.02 eV.", "The transition across r²SCAN's least direct gap, at Γ, is forbidden or nearly so: its Kane energy 2|p|²/m is under 0.01 eV. The first transition at that point whose mean Kane energy is 1 eV or more lies 0.51 eV higher.", "Direct absorption that is under 1 per μm, but can still matter in a thick piece, begins at the least direct gap of 3.35 eV.", "Some polarisation reaches 1 per μm at 3.69 eV, and at 3.84 eV all of them do, a spread of 0.14 eV. The first polarisation lies at 41° from c and the last at 32° from a, 85° apart."]}, "run_times": {"this_property": ["HSE06 single point with band energies (26 atoms, 24 k-points, bands at 5 k-points, spin-polarised): 3.2 min on 16 vCPUs (Intel Xeon).", "r²SCAN single point with independent-particle optics (26 atoms, 126 k-points, 214 bands, k·p interpolation between the k-points, spin-polarised): 3.8 min on 16 vCPUs (Intel Xeon).", "r²SCAN single point with independent-particle optics (26 atoms, 126 k-points, 1 k-point for the optics, 60 empty bands, spin-polarised): 77 s on 16 vCPUs (AMD EPYC).", "Together these used 2.2 vCPU-hours."]}}